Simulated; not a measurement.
{"series": "Pt clusters on monolayer 1T-SnS₂", "what_changes": "the number of atoms", "about": "These values are gathered from the members' own records, and the series may have further members that aren't given here. A pair of members is compared in the methods that have both. The methods disagree on it if two put it in opposite orders, each by more than any stated margin, and it's otherwise too close to tell if one is within that margin. Signs are counted likewise. A percentage is null where the mean size is within the margin. Agreement between methods doesn't show that they're right.", "quantities": [{"quantity": "energy per atom over the bulk metal, in eV", "methods_and_checks": ["Slab DFT in our DFT code, on the lowest flat and heaped clusters that a search with learned potentials and DFT found. Each semilocal method relaxed those, and any hybrid's or VASP's values are single points. A positive binding is a gain. One that breaks or much stretches a bond of the slab counts as reacted, and is used only where no other was found, or where most clusters react. A cluster is heaped if an atom sits on top of others, or stands over 1.2 Å above one and clearly further from the slab, so an upright one counts. Any other is called flat, and can be tilted, puckered or even three-dimensional. Either may be a saddle. This method missed our own marks against measurements. In r²SCAN+rVV10, dimers' binding on metals had a median error of 47% (0.09 eV; always guessing the measured median gives 34%), too strong in 6 of 14, with the right sign in 10 of 11 changes over 0.1 eV. Lone atoms' binding, nearly all on metals, had a median error of 26% (0.53 eV; always guessing the measured median gives 15%), too strong in 21 of 26, with the right sign in 48 of 62 changes over 0.1 eV. Whether the flat cluster of six is the lower gave the observed wetting in 50 of 59 pairs, and wrongly said 'wets' in 9 and 'does not wet' in 0, while guessing that metals alone are wetted gets 50. No nitride, silica or passivated face was among these. The search can miss a form's lowest cluster, and the slab, its mesh or a sheet's cell can be too small. A search of twice the effort from another seed, on 25 random pairs whose surface mostly stays intact, ended over 0.1 eV lower for 8 of 129 structures and as much higher for 1 (by at most 1.2 eV, or 11% of that one's binding against free atoms). It found 6 forms that the first hadn't, and missed 3. With a denser mesh (and a metal one layer thicker) or a wider sheet, the binding per atom of 12 clusters of four against free atoms moved by at most 0.09 eV (2%). Heaped less flat moved by at most 0.11 eV (10% of its mean size), but for one case whose new search missed the lowest heap, by 2.0 eV."], "members": [{"member": "2 atoms", "note": "The surface reacts, and a lower structure may well have been missed.", "r²SCAN+rVV10": 0.95, "PBEsol": 0.57, "rev-vdW-DF2": 0.59}, {"member": "3 atoms", "note": "The surface reacts, and a lower structure may well have been missed.", "r²SCAN+rVV10": 0.46, "PBEsol": 0.19, "rev-vdW-DF2": 0.23}], "agreement": {"margin": 0.04, "all methods": {"on_each_member's_sign": {"agree": 2, "disagree": 0}, "on_each_pair's_order": {"agree": 1, "disagree": 0}}, "PBEsol against r²SCAN+rVV10": {"on_each_member's_sign": {"agree": 2, "disagree": 0}, "on_each_pair's_order": {"agree": 1, "disagree": 0}, "mean_difference": -0.325, "mean_absolute_difference_as_percent_of_the_mean_size": 46.1, "mean_absolute_difference_in_changes_between_members_as_percent_of_their_mean_size": 22.4}, "rev-vdW-DF2 against r²SCAN+rVV10": {"on_each_member's_sign": {"agree": 2, "disagree": 0}, "on_each_pair's_order": {"agree": 1, "disagree": 0}, "mean_difference": -0.295, "mean_absolute_difference_as_percent_of_the_mean_size": 41.8, "mean_absolute_difference_in_changes_between_members_as_percent_of_their_mean_size": 26.5}}}]}